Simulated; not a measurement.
{"property": "how strain changes a point defect's energies", "host": "polar Hf0.5Zr0.5O2 with its cations ordered", "formula": "HfZrO4", "defect": "S on a site of O", "symbol": "S_O", "method": "Plane-wave PAW DFT, in a supercell of 144 sites with one k-point away from Γ, Gaussian smearing of 0.01 eV and no symmetry, at 0 K and without vibrations, dispersion or spin–orbit coupling. Each charge starts from its own lowest site, structure and spin, which a search of many sites, rebonded shapes and random moves had found in r²SCAN and HSE06, without strain. HSE06 relaxed the atoms to 0.005 eV/Å without strain, and to 0.01 at each strain of the series. DD-r²SCAN and r²SCAN each moved the atoms again, without strain. Each method has its own lattice and elastic constants, and its cutoff's middle is 510 eV in HSE06, 570 eV in DD-r²SCAN and 570 eV in r²SCAN. DD-r²SCAN is a dielectric-dependent global hybrid on r²SCAN, whose 20.5% of exact exchange is the inverse of r²SCAN's optical permittivity. Each relaxed cell was searched for lower electronic states, with an open shell's net spin held. A strained one starts from the unstrained structure and magnetic order, so another form may come lower under strain. Dipoles come from the stress less the perfect supercell's, averaged over the defect's own symmetry. Charged formation energies have Kumagai and Oba's correction, with r²SCAN's static permittivity and its slope in the strain. Their dipoles take the band edge's own slope, in place of the program's estimated offset.", "known_error": "Against measurements, and as a share of their mean size, HSE06 missed the volumes of 12 dopants in Si, Ge, GaAs and diamond by 20% on average, the pressure shifts of 16 levels in Si, Ge, GaAs and InP by 19%, and the traceless dipoles of 6 defects in Si and diamond by 26%, with every clear sign right. Most of those levels' shifts are largely the band's own. No other host was checked, and so no oxide or nitride.", "definitions": "Strain and stress are positive in tension. The conventional cell's a lies along x and its b in the plane of x and y, and tensors are listed as xx, yy, zz, yz, xz and xy. The elastic dipole is minus the formation energy's slope in the strain, with the atoms' chemical potentials fixed. The relaxation volume is that energy's slope in the pressure, where 1 Å³ is 6.24 meV/GPa. It's the crystal's change of volume at a fixed number of sites. An atom's listed neighbours are only its nearest, and may leave out bonds that are over about a tenth longer. A charged defect's values depend on where its electrons go, and have the Fermi level tied to the valence band's top unless they name the conduction band. Where a strain splits either edge, dipoles and slopes take its mean, while the series takes the highest valence state and the lowest conduction one. Under biaxial strain the crystal is a film on the named plane with a free face, and under uniaxial stress a bar along the named direction with free sides, both by linear elasticity. The values hold only for the printed form and its copies under the host's symmetry. Any form on an unlike site or along an unlike bond wasn't strained, though it can lie close in energy and have slopes of the other sign.", "notes": ["By the search it can also take the charge +6, at which it wasn't strained.", "All the methods share a supercell and k-point that needn't have the host's symmetry. Where an unpaired electron has nearly equal orbitals to choose from, that can pick one or turn the dipole."], "host_crystal": {"space_group": "Pc", "a_b_c_Å": {"HSE06": [5.256, 5.046, 5.072], "DD-r²SCAN": [5.242, 5.034, 5.059], "r²SCAN": [5.265, 5.051, 5.078]}, "β_in_HSE06_degrees": 90.2, "volume_per_atom_Å3": {"HSE06": 11.21, "DD-r²SCAN": 11.13, "r²SCAN": 11.25}, "bulk_modulus_GPa": {"HSE06": 215, "DD-r²SCAN": 227, "r²SCAN": 214}, "elastic_constants_in_HSE06_GPa": {"C11": 370, "C12": 141, "C13": 105, "C22": 415, "C23": 132, "C25": 3, "C33": 406, "C35": 3, "C44": 95, "C46": -2, "C55": 88, "C66": 130}, "band_gap_eV": {"HSE06": 5.63, "DD-r²SCAN": 6.36, "r²SCAN": 4.47}, "gap_under_pressure_meV_per_GPa": {"HSE06": 10.9, "DD-r²SCAN": 13.5, "r²SCAN": 13.0}, "dipole_to_add_per_unit_charge_for_the_conduction_band_in_HSE06_eV": [-0.3, 3.6, 4.3, 0.0, 0.6, 0.0]}, "states": [{"charge": 2, "net_spin_μB": 0, "structure_in_HSE06": {"point_group_within_0.1_Å": "1", "in_words": "One S has 1 O at 1.67 Å and 1 Hf at 2.40 Å, and lies 0.25 Å from a site of O, which in the perfect crystal has 3 neighbours at a mean 2.11 Å. The host's other largest moves are O by 0.84 Å, Hf by 0.42 Å and Hf by 0.42 Å.", "nearest_atoms_Å": ["S 0.00 0.00 0.00", "O -1.64 -0.29 -0.11", "Hf 1.25 -1.88 0.83", "Hf -1.66 1.56 0.88"]}, "Bader_charges_and_volumes_in_HSE06": "S -0.06 e and 16.0 Å³; the perfect host's Hf +2.78 e and 9.7 Å³; the perfect host's O -1.38 e and 11.9 Å³; the perfect host's Zr +2.74 e and 9.8 Å³", "elastic_dipole_eV": {"HSE06": [16.5, 19.6, 20.7, -3.8, -4.7, -7.3], "DD-r²SCAN": [16.8, 19.9, 20.9, -3.9, -4.7, -7.8], "r²SCAN": [16.2, 19.6, 20.3, -3.6, -4.6, -7.3]}, "relaxation_volume_Å3": {"HSE06": 14.1, "DD-r²SCAN": 13.6, "r²SCAN": 13.9}, "relaxation_volume_with_the_Fermi_level_at_the_conduction_band_Å3": {"HSE06": 17.6, "DD-r²SCAN": 17.9, "r²SCAN": 18.1}, "slopes_of_the_formation_energy": {"meV_per_%_of_biaxial_strain": {"(0 0 1)": {"HSE06": -241, "DD-r²SCAN": -242, "r²SCAN": -235}}, "meV_per_%_of_strain_under_uniaxial_stress": {"[1 0 0]": {"HSE06": -74, "DD-r²SCAN": -71, "r²SCAN": -66}}}}, {"charge": 0, "net_spin_μB": 0, "structure_in_HSE06": {"point_group_within_0.1_Å": "1", "in_words": "One S has 2 Hf at 2.35 to 2.40 Å, 1 Zr at 2.49 Å, 4 O at 2.60 to 2.81 Å and 1 Zr at 2.98 Å, and lies 0.42 Å from a site of O, which in the perfect crystal has 3 neighbours at a mean 2.11 Å. The host's other largest moves are Hf by 0.35 Å.", "nearest_atoms_Å": ["S 0.00 0.00 0.00", "Hf 0.79 2.16 0.51", "Hf -2.15 -0.97 0.44", "Zr 0.37 -0.93 -2.28", "O -0.96 -2.25 -0.90", "O 2.51 0.98 -0.24", "O 1.76 -1.88 -0.94", "O -1.56 0.07 2.33", "Zr 0.28 -0.80 2.86"]}, "Bader_charges_and_volumes_in_HSE06": "S -1.15 e and 19.2 Å³", "elastic_dipole_eV": {"HSE06": [13.1, 14.8, 9.8, 6.0, -2.9, 7.5], "DD-r²SCAN": [14.2, 15.4, 10.1, 6.2, -2.9, 7.8], "r²SCAN": [13.4, 14.6, 9.8, 5.9, -2.8, 7.4]}, "relaxation_volume_Å3": {"HSE06": 9.3, "DD-r²SCAN": 9.3, "r²SCAN": 9.4}, "slopes_of_the_formation_energy": {"meV_per_%_of_biaxial_strain": {"(0 0 1)": {"HSE06": -223, "DD-r²SCAN": -235, "r²SCAN": -222}}, "meV_per_%_of_strain_under_uniaxial_stress": {"[1 0 0]": {"HSE06": -72, "DD-r²SCAN": -77, "r²SCAN": -73}}}}, {"charge": -1, "net_spin_μB": 1, "structure_in_HSE06": {"point_group_within_0.04_Å": "1", "in_words": "One S has 2 Zr at 2.37 to 2.41 Å, 1 Hf at 2.48 Å, 5 O at 2.62 to 2.84 Å and 1 Hf at 2.98 Å, and lies 0.42 Å from a site of O, which in the perfect crystal has 3 neighbours at a mean 2.10 Å. The host's other largest moves are Zr by 0.40 Å. The largest moments, in μB, are 0.40 on Zr.", "nearest_atoms_Å": ["S 0.00 0.00 0.00", "Zr -0.84 2.15 0.53", "Zr 2.17 -0.95 0.44", "Hf -0.34 -0.94 -2.27", "O 0.99 -2.25 -0.91", "O -2.54 0.90 -0.34", "O -1.72 -1.92 -0.96", "O 1.54 0.07 2.36", "O -1.22 0.96 2.38", "Hf -0.28 -0.81 2.86"]}, "Bader_charges_and_volumes_in_HSE06": "S -1.16 e and 19.3 Å³", "elastic_dipole_eV": {"HSE06": [12.7, 19.4, 16.3, 7.3, 2.5, -5.6], "DD-r²SCAN": [14.0, 20.5, 17.3, 7.5, 2.5, -5.7], "r²SCAN": [13.2, 18.6, 15.7, 6.6, 2.4, -5.9]}, "relaxation_volume_Å3": {"HSE06": 11.7, "DD-r²SCAN": 12.0, "r²SCAN": 11.6}, "relaxation_volume_with_the_Fermi_level_at_the_conduction_band_Å3": {"HSE06": 10.0, "DD-r²SCAN": 9.8, "r²SCAN": 9.6}, "slopes_of_the_formation_energy": {"meV_per_%_of_biaxial_strain": {"(0 0 1)": {"HSE06": -225, "DD-r²SCAN": -240, "r²SCAN": -223}}, "meV_per_%_of_strain_under_uniaxial_stress": {"[1 0 0]": {"HSE06": -44, "DD-r²SCAN": -48, "r²SCAN": -49}}}}], "levels": [{"transition": "(+2/0)", "above_the_valence_band_eV": {"HSE06": 1.96, "DD-r²SCAN": 2.23, "r²SCAN": 1.14}, "growth_of_its_distance_from_the_valence_band_meV_per_GPa": {"HSE06": -15, "DD-r²SCAN": -14, "r²SCAN": -14}, "growth_of_its_distance_from_the_conduction_band_meV_per_GPa": {"HSE06": 26, "DD-r²SCAN": 27, "r²SCAN": 27}}, {"transition": "(0/-1)", "notes": ["These charges' lowest forms are different centres, on unlike sites. So this level and its shifts hold only if the defect can move from one to the other.", "In r²SCAN it lies outside the gap."], "above_the_valence_band_eV": {"HSE06": 5.35, "DD-r²SCAN": 5.82, "r²SCAN": 4.49}, "growth_of_its_distance_from_the_valence_band_meV_per_GPa": {"HSE06": 15, "DD-r²SCAN": 17, "r²SCAN": 14}, "growth_of_its_distance_from_the_conduction_band_meV_per_GPa": {"HSE06": -4, "DD-r²SCAN": -4, "r²SCAN": -1}}], "agreement_of_the_methods": "Each of the defect's volumes and slopes has 3 methods. Of the 15 that aren't close to zero, they agree on every sign, and their range is a median 6% of the largest size. They agree on the order of the charges' volumes.", "series_in_HSE06": {"hydrostatic_pressure": {"volume_change_%": [-1.5, 0.0, 1.5], "pressure_GPa": [3.38, 0.0, -3.06], "band_gap_eV": [5.668, 5.627, 5.598], "charge_+2": {"change_in_formation_energy_meV": [278, 0, -286], "the_same_at_the_conduction_band_meV": [361, 0, -344], "mean_distance_from_S_to_its_1_nearest_O_Å": [1.674, 1.673, 1.673]}, "charge_0": {"change_in_formation_energy_meV": [190, 0, -187], "mean_distance_from_S_to_its_2_nearest_Hf_Å": [2.368, 2.377, 2.386]}, "charge_-1": {"change_in_formation_energy_meV": [241, 0, -230], "mean_distance_from_S_to_its_2_nearest_Zr_Å": [2.381, 2.389, 2.398]}, "(+2/0)_above_the_valence_band_eV": [1.915, 1.959, 2.009], "(0/-1)_between_different_centres_above_the_valence_band_eV": [5.404, 5.352, 5.309]}, "biaxial_strain_on_(0 0 1)": {"strain_%": [-2.0, -1.0, 0.0, 1.0, 2.0], "stress_GPa": [-10.21, -4.89, 0.0, 4.36, 8.01], "volume_change_per_unit_strain": 1.42, "band_gap_eV": [5.648, 5.638, 5.627, 5.625, 5.643], "rise_of_the_valence_top_beyond_its_mean_slope_meV": [0, -1, 0, -4, -19], "charge_+2": {"change_in_formation_energy_meV": [478, 238, 0, -241, -491], "the_same_at_the_conduction_band_meV": [521, 261, 0, -244, -458], "mean_distance_from_S_to_its_1_nearest_O_Å": [1.675, 1.674, 1.673, 1.672, 1.672]}, "charge_0": {"change_in_formation_energy_meV": [457, 227, 0, -217, -418], "mean_distance_from_S_to_its_2_nearest_Hf_Å": [2.349, 2.363, 2.377, 2.392, 2.407]}, "charge_-1": {"change_in_formation_energy_meV": [448, 227, 0, -219, -418], "mean_distance_from_S_to_its_2_nearest_Zr_Å": [2.365, 2.377, 2.389, 2.402, 2.415]}, "(+2/0)_above_the_valence_band_eV": [1.949, 1.954, 1.959, 1.971, 1.996], "(0/-1)_between_different_centres_above_the_valence_band_eV": [5.343, 5.352, 5.352, 5.35, 5.353]}, "uniaxial_stress_along_[1 0 0]": {"strain_%": [-1.0, 0.0, 1.0], "stress_GPa": [-3.24, 0.0, 2.98], "volume_change_per_unit_strain": 0.55, "band_gap_eV": [5.607, 5.627, 5.648], "charge_+2": {"change_in_formation_energy_meV": [74, 0, -73], "the_same_at_the_conduction_band_meV": [34, 0, -30], "mean_distance_from_S_to_its_1_nearest_O_Å": [1.675, 1.673, 1.672]}, "charge_0": {"change_in_formation_energy_meV": [74, 0, -70], "mean_distance_from_S_to_its_2_nearest_Hf_Å": [2.374, 2.377, 2.382]}, "charge_-1": {"change_in_formation_energy_meV": [46, 0, -42], "mean_distance_from_S_to_its_2_nearest_Zr_Å": [2.386, 2.389, 2.393]}, "(+2/0)_above_the_valence_band_eV": [1.959, 1.959, 1.961], "(0/-1)_between_different_centres_above_the_valence_band_eV": [5.324, 5.352, 5.38]}}, "run_times": ["HSE06 relaxation and search for lower states of the perfect supercell, in the DFT code (144 atoms): 38 s on one H100.", "HSE06 relaxation and search for lower states, in the DFT code, 3 runs (144 atoms): 40 to 44 s each on one H200.", "HSE06 relaxations and searches for lower states under strain of the perfect supercell, in the DFT code, 2 runs (144 atoms): 71 to 140 s each on one H200.", "HSE06 relaxations and searches for lower states under strain of the perfect supercell, in the DFT code (144 atoms): 72 s on one H100.", "HSE06 relaxations and searches for lower states under strain, in the DFT code, 3 runs (144 atoms): 239 to 282 s each on one H200.", "DD-r²SCAN relaxation and search for lower states of the perfect supercell, in the DFT code (144 atoms): 51 s on one H100.", "DD-r²SCAN relaxation and search for lower states, in the DFT code, 2 runs (144 atoms): 47 to 49 s each on one H200.", "DD-r²SCAN relaxation and search for lower states, in the DFT code (144 atoms): 59 s on one H100.", "r²SCAN relaxation and search for lower states of the perfect supercell, in the DFT code (144 atoms): 185 s on 8 vCPUs (AMD EPYC).", "r²SCAN relaxation and search for lower states, in the DFT code, 3 runs (144 atoms): 204 to 290 s each on 8 vCPUs (AMD EPYC)."]}